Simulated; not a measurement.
{"formula": "RaCuCmS3", "space_group": "Cmcm", "property": "magnetic ground state among collinear orders", "method": {"name": "r²SCAN+rVV10", "program": "dft", "known_error": "On compounds of Ce, Yb and the actinides in our tests, it told rightly whether a magnet has a net moment or is an antiferromagnet in 29 of 41, and gave moments to 30 of 43 that have no magnetic order."}, "notes": ["The moments are spins alone, and a site's is that within a sphere whose radius is about 0.4 of its atom's shortest bond.", "The values with spin–orbit coupling rest on a further run, with no atom moved and the spins started along c. All the others leave it out.", "Nearly all the compounds of Cm and Ra from which the hull is built are copies of like elements' compounds, so a missing competing phase is likelier than usual.", "The gap in r²SCAN+rVV10 is typically 20 to 30% too narrow, by our tests."], "caution": "Some of these results are doubtful; see the notes after them.", "values": {"magnetic_order": "antiferromagnetic", "kind_of_order_is_decided_in_this_method": true, "net_moment_μB_per_formula_unit": 0.0, "site_moments_μB": {"Cm": [6.63, -6.63]}, "with_spin_orbit": {"sizes_of_spin_moments_μB": {"Cm": 6.45}}, "without_it_on_the_same_k_points": {"sizes_of_spin_moments_μB": {"Cm": 6.62}}, "list_of_orders": [{"order": "the ground state's order (spins opposed in all of the Cm–Cm pairs at 4.07 Å, all at 5.20 Å and half at 7.17 Å)", "energy_meV_per_magnetic_atom": -9.8}, {"order": "spins opposed in all of the Cm–Cm pairs at 4.07 Å, half at 5.20 Å and half at 7.17 Å", "energy_meV_per_magnetic_atom": -6.8}, {"order": "spins opposed in none of the Cm–Cm pairs at 4.07 Å, all at 5.20 Å and all at 7.17 Å", "energy_meV_per_magnetic_atom": -6.2}, {"order": "spins opposed in none of the Cm–Cm pairs at 4.07 Å, all at 5.20 Å and none at 7.17 Å", "energy_meV_per_magnetic_atom": -6.1}, {"order": "parallel spins", "energy_meV_per_magnetic_atom": 0}]}, "structure": {"cell": {"a": 4.073, "b": 13.756, "c": 10.397}, "sites": [["Ra", "4c", 0, 0.2581, 0.25], ["Cu", "4c", 0, 0.5348, 0.25], ["Cm", "4a", 0, 0, 0], ["S", "4c", 0, 0.939, 0.25], ["S", "8f", 0, 0.3687, 0.5652]], "relaxed_in": "r²SCAN+rVV10", "starting_structure": "a guess, made by putting other elements into another crystal's structure, with its cell estimated from like compounds, by learned potentials and a fit to DFT's volumes"}, "ground_state": {"method": "r²SCAN+rVV10", "program": "dft", "energy_above_hull_meV_per_atom": 0}, "notes_on_the_results": {"notes": ["By their coarse meshes of k-points, the list's energies can be several meV off.", "Spins are opposed in all of the Cm–Cm pairs at 4.07 Å and in all at 5.20 Å. The spins form alternating (112) layers, 3.1 Å apart. The pairs that S bridges at over 140° are Cm–S–Cm at 5.20 Å (144°), all opposed.", "This is the lowest state found from nine collinear starts. The list's distances and energies, per Cm, are from rougher runs with fewer k-points, on the structure relaxed from parallel spins. With the full k-points, and relaxed only where that promised a gain, this state lies 8.1 meV per Cm below parallel spins. Relaxing this order promised next to no gain, so its structure is the one to which the parallel start relaxed. The list leaves out further states, from −4.9 up."]}}